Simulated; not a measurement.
{"title": "Electromigration barriers: the Al interstitial in Pd2Al3", "crystal": {"formula": "Pd2Al3", "structure": "D513", "space group": "P-3m1 (164)", "r²SCAN conventional cell's edges in Å, and its angles": [4.218, 4.218, 5.162, 90.0, 90.0, 119.999]}, "method": "Plane-wave PAW DFT in our DFT code, in a periodic cell of 135 sites, at the perfect crystal's lattice at 0 K, with no spin–orbit coupling or zero-point energy. The learned potential PET-MAD proposed the starting structures, and gives none of the values. Structures and vibrations are r²SCAN's, without spin, with 0.25 eV of Gaussian smearing and k-points about 0.25 Å⁻¹ apart. Energies are single points on an interpolated mesh that is three times as fine, extrapolated from 0.15 eV of smearing to none, each with a search for lower electronic and magnetic states at 0.41 Å⁻¹. PBEsol and RPBE take those structures, scaled to their own volumes of the crystal. The smooth cutoff's middle is 390 eV in r²SCAN and 360 eV in the others. Each energy is corrected to zero pressure, by r²SCAN's stress and bulk modulus.", "lab_check": "This method missed its lab check. The main method differed from the measured values of 12 energies of vacancies' formation and migration by 12% on average; 5 elements' activation energies of self-diffusion by 3% on average; 5 elements' diffusion coefficients at high temperatures by a factor of 6.9 on average (all too low); 7 tracers' activation energies in compounds by 27% on average (5 too high); and 4 tracers' diffusion coefficients in compounds by a factor of 110 on average (all too low). Those are in Al, Co, Cu, Mo, MoSi2, Ni2Si, Ni3Al, NiAl, TiAl and W, and we found no firm value for Ru, Rh or Ir. Only the compounds' tracers were outside our limits. Compounds were taken as exactly stoichiometric, though a slight excess of one element can move their energies by more than these misses.", "our_tests": "In r²SCAN, in five or six crystals of high symmetry, cells of over twice the size moved 24 single defects' formation energies by 2% on average (0.13 eV at most), and 10 vacancies' barriers by 2% (0.08 eV). One of those cells' 9 searches for an interstitial missed its lowest form, by 0.2 eV. Denser k-points moved such energies by under 1% on average, and prefactors by up to threefold. A second search, on another potential, repeated 20 of 20 defects' barriers, and VASP's single points differed on 13 by under 1% on average (0.04 eV at most). A search can still miss a lower form or route. ", "about": "As this defect travels it carries 1 Al atom with it. A migration barrier is the highest saddle of the lowest route found on which the defect advances without end, over the lowest form that has the same atoms, which needn't lie on that route. How much it carries depends on its number too, so the activation energy adds its formation energy, with atoms taken from or given to the bulk. That is an effective energy at 300 °C, with the chemical potentials that the bulk's single defects set at the exact composition. Rates are from classical harmonic transition-state theory, with the forms in equilibrium with each other, and are poor for barriers under about 0.15 eV. All methods use r²SCAN's vibrations of all the free atoms, in which any mode under 1.0 THz counts as that, but for a saddle's unstable one. Diffusion is that of a walk on the listed hops. A hop with no prefactor of its own takes that of r²SCAN's limiting one, and a form with no vibrations of its own takes the entropy of r²SCAN's lowest. The walk's count of parallel paths can be threefold off. The temperatures stand for a working chip, an accelerated test and the hottest step in making its wiring, at zero pressure. The current's force isn't calculated here. Lengths are in Å, volumes in Å³, charges in e and moments in μB. Directions have three indices. Bader charges are rough, and are left out where the program found their basins unstable.", "search": {"about": "The potential tried the extra atom's hops, alone and in exchange with a neighbour. The defect could have at most two further misplaced atoms or empty sites, within about 5 Å. It sought no saddle over 7 eV. r²SCAN screened the likely hops by single points, and refined the lowest routes by climbing-image elastic bands.", "on the potential": {"forms": 3, "elastic bands": 7}, "in r²SCAN": {"single points": 4, "relaxations": 1, "elastic bands": 2}}, "effective formation energy of its lowest form, eV": {"r²SCAN": 0.62, "PBEsol": 0.47, "RPBE": 0.53, "spread": "0.15 eV, or 28% of their mean size"}, "supercell": [[12.6537, 0.0, 0.0], [-6.3268, 10.9584, 0.0], [0.0, 0.0, 15.4867]], "perfect crystal, in r²SCAN": {"Al": {"mean Bader charge": 1.81, "mean Bader volume": 7.67}, "Pd": {"mean Bader charge": -2.72, "mean Bader volume": 28.27}}, "forms, with energies over each method's lowest": [{"form": 1, "energy, eV": {"r²SCAN": 0.0, "PBEsol": 0.0, "RPBE": 0.0}, "in r²SCAN": {"parts": [{"part": "Al interstitial", "neighbours": {"Al": "6 at 2.70, 2 at 2.85", "Pd": "6 at 2.93"}, "Bader charge": 0.84, "Bader volume": 11.4}], "structure": {"elements, in order": "Al82Pd54", "positions": [[0.0, -0.0006, -0.2728], [0.0, 2.5811, 3.3647], [2.2369, 1.2906, 1.7985], [0.0002, 0.0002, 5.427], [0.0001, 2.4344, 8.5064], [2.1288, 1.2291, 6.9952], [0.0, 0.0001, 10.3241], [-0.0001, 2.4589, 13.6538], [2.1077, 1.2169, 12.1423], [-2.1, 3.6529, -0.0107], [-2.1101, 6.0878, 3.335], [0.0001, 4.8903, 1.8137], [-2.114, 3.6459, 5.1724], [-2.1093, 6.088, 8.5004], [0.0001, 4.8803, 7.002], [-2.1099, 3.6545, 10.3244], [-2.1142, 6.0843, 13.6587], [0.0002, 4.8737, 12.1515], [-4.2126, 7.3125, -0.011], [-4.0927, 9.6689, 3.3649], [-2.092, 8.5132, 1.8136], [-4.2268, 7.3049, 5.173], [-4.2187, 9.7414, 8.5067], [-2.1005, 8.5185, 7.0022], [-4.2169, 7.3041, 10.3243], [-4.1973, 9.7287, 13.6543], [-2.106, 8.5214, 12.1514], [4.214, -0.0083, -0.0112], [4.2353, 2.4459, 3.3486], [6.3267, 1.2162, 1.827], [4.2145, 0.0083, 5.1727], [4.2207, 2.4369, 8.4975], [6.3269, 1.2114, 6.9901], [4.2197, 0.0, 10.3247], [4.2264, 2.4398, 13.6463], [6.3269, 1.2172, 12.1481], [2.1006, 3.6535, -0.0109], [2.1103, 6.0877, 3.335], [4.2171, 4.8708, 1.8268], [2.114, 3.6459, 5.1729], [2.1093, 6.088, 8.5005], [4.2124, 4.8736, 6.9901], [2.1098, 3.6546, 10.3242], [2.1144, 6.0847, 13.659], [4.2176, 4.8707, 12.1481], [0.0, 7.3052, -0.0026], [-0.0002, 9.7416, 3.335], [2.0914, 8.5133, 1.8136], [-0.0002, 7.3058, 5.1958], [-0.0001, 9.7413, 8.5006], [2.1006, 8.5186, 7.0021], [0.0, 7.3057, 10.3228], [0.0001, 9.747, 13.6588], [2.1061, 8.5216, 12.1515], [8.4393, -0.0081, -0.0109], [8.4181, 2.4458, 3.3486], [10.4165, 1.2913, 1.7987], [8.4391, 0.0082, 5.1728], [8.4331, 2.4368, 8.4974], [10.5251, 1.229, 6.9952], [8.434, 0.0001, 10.3243], [8.4275, 2.4399, 13.6464], [10.546, 1.2168, 12.1424], [6.3268, 3.6528, -0.0343], [6.3266, 6.068, 3.3487], [8.4364, 4.8712, 1.8269], [6.3269, 3.6527, 5.165], [6.3269, 6.085, 8.4975], [8.4414, 4.8734, 6.99], [6.3268, 3.6529, 10.3257], [6.327, 6.0781, 13.6464], [8.436, 4.8706, 12.148], [4.2127, 7.3122, -0.0114], [4.0919, 9.6684, 3.3647], [6.3269, 8.3767, 1.7986], [4.2267, 7.305, 5.173], [4.2188, 9.7414, 8.5066], [6.3269, 8.5007, 6.9948], [4.2169, 7.3041, 10.3243], [4.1972, 9.7285, 13.6542], [6.3267, 8.5246, 12.1422], [-0.0006, 0.0012, 2.5751], [0.0011, 2.358, 0.8512], [2.0452, 1.1812, 4.3124], [0.0, 2.4516, 5.9917], [2.1107, 1.2188, 9.5133], [0.0, 2.4376, 11.1356], [2.1229, 1.226, 14.6566], [-2.1102, 6.0867, 0.8103], [0.0001, 4.892, 4.3571], [-2.1094, 6.088, 5.9754], [-0.0001, 4.8738, 9.5189], [-2.1089, 6.088, 11.1411], [0.0002, 4.8645, 14.6793], [-4.2828, 9.778, 0.8509], [-2.091, 8.513, 4.357], [-4.2038, 9.7333, 5.9922], [-2.1062, 8.5217, 9.519], [-4.2162, 9.7398, 11.136], [-2.1128, 8.5252, 14.6785], [4.2363, 2.4455, 0.8046], [6.3267, 1.2164, 4.3514], [4.214, 2.4333, 5.9705], [6.3267, 1.2176, 9.5079], [4.2203, 2.4369, 11.1298], [6.3267, 1.2172, 14.6731], [2.1103, 6.0871, 0.8104], [4.2168, 4.8713, 4.3516], [2.1094, 6.0881, 5.9755], [4.2177, 4.8706, 9.508], [2.1088, 6.0883, 11.1412], [4.2178, 4.8703, 14.6729], [-0.0003, 9.7422, 0.8103], [2.0904, 8.5127, 4.3569], [-0.0001, 9.7413, 5.9755], [2.1061, 8.5219, 9.5188], [0.0001, 9.7408, 11.1411], [2.1132, 8.5257, 14.6791], [8.4172, 2.4458, 0.8046], [10.6095, 1.1802, 4.3124], [8.44, 2.433, 5.9702], [10.5429, 1.2188, 9.5133], [8.4331, 2.4368, 11.1298], [10.5304, 1.225, 14.6569], [6.3268, 6.0668, 0.8047], [8.4367, 4.8713, 4.3516], [6.3268, 6.092, 5.9708], [8.4359, 4.8705, 9.5078], [6.3268, 6.0851, 11.1298], [8.4361, 4.8704, 14.673], [4.2828, 9.7779, 0.8507], [6.3269, 8.5971, 4.3133], [4.2038, 9.7332, 5.992], [6.3268, 8.5212, 9.5131], [4.216, 9.7398, 11.1358], [6.3267, 8.5066, 14.6565]]}}}], "hops, with energies likewise": [{"hop": 1, "from form": 1, "to form": 1, "moves": ["Al goes 2.31 Å along about ⟨001⟩, from off the sites to Al's site", "Al goes 2.31 Å along about ⟨001⟩, from Al's site to off the sites"], "saddle, eV": {"r²SCAN": 0.58, "PBEsol": 0.45, "RPBE": 0.41}, "r²SCAN Vineyard prefactor from form 1, THz": 1.4}, {"hop": 2, "from form": 1, "to form": 1, "moves": ["Al goes 2.49 Å, from Al's site to off the sites", "Al goes 2.49 Å along about ⟨2-21⟩, from off the sites to Al's site"], "saddle, eV": {"r²SCAN": 1.05, "PBEsol": 0.87, "RPBE": 0.76}, "r²SCAN Vineyard prefactor from form 1, THz": 3.1}], "directions": {"in the basal plane": {"the hops in one period of r²SCAN's route, each in some orientation and sense": [2], "limiting hop": {"r²SCAN": 2, "PBEsol": 2, "RPBE": 2}, "migration barrier, eV": {"r²SCAN": 1.05, "PBEsol": 0.87, "RPBE": 0.76, "spread": "0.29 eV, or 32% of their mean size"}, "activation energy, with its formation, eV": {"r²SCAN": 1.67, "PBEsol": 1.34, "RPBE": 1.3, "spread": "0.37 eV, or 26% of their mean size"}, "r²SCAN migration volume": 2.9, "rates": {"r²SCAN unstable mode, i THz": 3.0, "r²SCAN Vineyard prefactor from form 1, in the fixed cell, THz": 3.1, "prefactor with thermal expansion, as used, THz": 8.6, "log10 of the passages over one such saddle each way, per second, over the number of defects in the lowest form": {"100 °C": {"r²SCAN": -1.2, "PBEsol": 1.2, "RPBE": 2.6, "spread": 3.8}, "300 °C": {"r²SCAN": 3.7, "PBEsol": 5.3, "RPBE": 6.2, "spread": 2.5}, "400 °C": {"r²SCAN": 5.1, "PBEsol": 6.4, "RPBE": 7.2, "spread": 2.1}}}, "log10 of the defect's own diffusion coefficient at 300 °C, in cm²/s": {"r²SCAN": -10.8, "PBEsol": -9.3, "RPBE": -8.3}, "limiting saddle, in r²SCAN": {"moving atoms": [{"element": "Al", "off the straight line": 0.12, "neighbours": {"Pd": "1 at 2.51, 1 at 2.54, 1 at 2.59", "Al": "1 at 2.59, 1 at 2.68, 1 at 2.71, 1 at 2.74, 1 at 3.00, 1 at 3.05, 1 at 3.13"}, "Bader charge": 1.41, "Bader volume": 9.8}, {"element": "Al", "off the straight line": 0.12, "neighbours": {"Pd": "1 at 2.51, 1 at 2.54, 1 at 2.59", "Al": "1 at 2.59, 1 at 2.68, 1 at 2.71, 1 at 2.74, 1 at 3.00, 1 at 3.05, 1 at 3.13"}, "Bader charge": 1.41, "Bader volume": 9.8}], "structure": {"elements, in order": "Al82Pd54", "positions": [[0.0219, -0.0266, -0.3608], [0.241, 2.5742, 3.42], [2.1475, 1.1885, 1.8207], [-0.0045, 0.0022, 5.1671], [-0.0037, 2.4331, 8.5104], [2.1071, 1.2062, 7.0067], [-0.0009, -0.0003, 10.3352], [0.0294, 2.4522, 13.6473], [2.1161, 1.212, 12.145], [-2.121, 3.6851, -0.3607], [-2.1187, 6.0837, 3.3402], [-0.006, 4.9183, 1.8207], [-2.1094, 3.6477, 5.1672], [-2.112, 6.0854, 8.4989], [-0.0108, 4.8745, 7.0067], [-2.1097, 3.6523, 10.3352], [-2.1122, 6.1271, 13.6446], [-0.0012, 4.8794, 12.145], [-4.2124, 7.3088, -0.0106], [-4.2264, 9.7346, 3.3402], [-2.1245, 8.5142, 1.8216], [-4.2272, 7.3003, 5.1784], [-4.2217, 9.7395, 8.4989], [-2.1166, 8.5189, 6.9906], [-4.221, 7.3038, 10.3231], [-4.1857, 9.7185, 13.6446], [-2.0975, 8.5299, 12.1432], [4.2175, -0.005, -0.0048], [4.2141, 2.4448, 3.3451], [6.2995, 1.2038, 1.8214], [4.2128, -0.0188, 5.1978], [4.22, 2.4318, 8.5087], [6.3337, 1.2088, 7.0039], [4.2201, -0.0009, 10.319], [4.2289, 2.4405, 13.6568], [6.322, 1.2122, 12.1548], [2.1081, 3.6523, 0.0027], [2.1154, 6.0799, 3.3451], [4.2168, 4.8697, 1.8343], [2.1306, 3.6653, 5.2554], [2.107, 6.0916, 8.5087], [4.2184, 4.8707, 7.0079], [2.1093, 3.6531, 10.3274], [2.1191, 6.0949, 13.6568], [4.2134, 4.8679, 12.1515], [-0.0045, 7.3077, -0.0048], [-0.0253, 9.7262, 3.3392], [2.0833, 8.5064, 1.8214], [-0.0188, 7.3105, 5.1978], [-0.0043, 9.7383, 8.5011], [2.1047, 8.5335, 7.0039], [0.0003, 7.308, 10.319], [0.0121, 9.7478, 13.6657], [2.1018, 8.5217, 12.1548], [8.4596, 0.0137, 0.0795], [8.243, 2.4326, 3.3802], [10.5032, 2.7735, 2.1634], [8.4424, 0.0038, 5.1456], [8.4451, 2.4283, 8.5027], [10.5517, 1.2216, 6.9786], [8.4371, 0.0008, 10.3329], [8.4101, 2.411, 13.6595], [10.5514, 1.2215, 12.1799], [6.3144, 3.6565, -0.0119], [6.3096, 6.078, 3.3499], [8.4155, 4.9037, 1.8292], [6.318, 3.6528, 5.206], [6.3262, 6.0877, 8.506], [8.4382, 4.8631, 6.9976], [6.3286, 3.6493, 10.3244], [6.3103, 6.0784, 13.6394], [8.4344, 4.8678, 12.1433], [4.2149, 7.2929, -0.012], [4.1191, 9.5752, 3.3801], [6.3455, 8.4891, 1.8292], [4.2135, 7.298, 5.206], [4.2165, 9.7523, 8.5027], [6.3217, 8.529, 6.9976], [4.2157, 7.3089, 10.3245], [4.184, 9.7308, 13.6595], [6.3239, 8.5233, 12.1433], [-0.7826, 0.4037, 2.1633], [-0.0081, 2.4304, 0.8364], [2.1438, 1.2171, 4.3703], [0.0002, 2.4353, 5.9965], [2.1096, 1.2163, 9.5198], [-0.0003, 2.4351, 11.1385], [2.1277, 1.2268, 14.6623], [-2.1164, 6.0672, 0.8107], [0.0169, 4.9007, 4.3703], [-2.1158, 6.0787, 5.9745], [-0.0009, 4.8717, 9.5198], [-2.1105, 6.0926, 11.1323], [0.0174, 4.8821, 14.6624], [-4.2395, 9.7448, 0.8107], [-2.1227, 8.5153, 4.3474], [-4.2294, 9.7395, 5.9746], [-2.1104, 8.5224, 9.51], [-4.2148, 9.7372, 11.1323], [-2.101, 8.5278, 14.6703], [4.2136, 2.4346, 0.8164], [6.2912, 1.1982, 4.3643], [4.2273, 2.4315, 5.9973], [6.3313, 1.2141, 9.5197], [4.2222, 2.4338, 11.1399], [6.3304, 1.2154, 14.6826], [2.1063, 6.0846, 0.8164], [4.2153, 4.8689, 4.3614], [2.1104, 6.098, 5.9973], [4.2143, 4.8684, 9.5211], [2.1098, 6.0925, 11.1399], [4.2133, 4.8678, 14.6766], [-0.0046, 9.7382, 0.8189], [2.0743, 8.5021, 4.3643], [0.0008, 9.7412, 5.9791], [2.1081, 8.5288, 9.5197], [-0.0004, 9.7407, 11.1415], [2.1088, 8.5274, 14.6826], [8.41, 2.4872, 0.8109], [10.5782, 1.2369, 4.2465], [8.4488, 2.421, 5.975], [10.5449, 1.2177, 9.5183], [8.4374, 2.4301, 11.1442], [10.5402, 1.215, 14.7165], [6.3217, 6.085, 0.8133], [8.4144, 4.8768, 4.3642], [6.3163, 6.0819, 6.0], [8.4367, 4.8644, 9.5137], [6.3217, 6.0851, 11.1255], [8.407, 4.8964, 14.6505], [4.25, 9.6924, 0.8109], [6.3217, 8.5016, 4.3642], [4.2121, 9.7592, 5.975], [6.3221, 8.5271, 9.5137], [4.2142, 9.7449, 11.1442], [6.335, 8.4853, 14.6505]]}}}, "along c": {"the hops in one period of r²SCAN's route, each in some orientation and sense": [1], "limiting hop": {"r²SCAN": 1, "PBEsol": 1, "RPBE": 1}, "migration barrier, eV": {"r²SCAN": 0.58, "PBEsol": 0.45, "RPBE": 0.41, "spread": "0.16 eV, or 34% of their mean size"}, "activation energy, with its formation, eV": {"r²SCAN": 1.2, "PBEsol": 0.92, "RPBE": 0.95, "spread": "0.28 eV, or 27% of their mean size"}, "r²SCAN migration volume": 2.2, "rates": {"r²SCAN unstable mode, i THz": 3.1, "r²SCAN Vineyard prefactor from form 1, in the fixed cell, THz": 1.4, "prefactor with thermal expansion, as used, THz": 3.1, "log10 of the passages over one such saddle each way, per second, over the number of defects in the lowest form": {"100 °C": {"r²SCAN": 4.7, "PBEsol": 6.4, "RPBE": 6.9, "spread": 2.2}, "300 °C": {"r²SCAN": 7.4, "PBEsol": 8.5, "RPBE": 8.8, "spread": 1.4}, "400 °C": {"r²SCAN": 8.2, "PBEsol": 9.1, "RPBE": 9.4, "spread": 1.2}}}, "log10 of the defect's own diffusion coefficient at 300 °C, in cm²/s": {"r²SCAN": -7.2, "PBEsol": -6.0, "RPBE": -5.7}, "limiting saddle, in r²SCAN": {"moving atoms": [{"element": "Al", "off the straight line": 0.0, "neighbours": {"Pd": "3 at 2.48", "Al": "3 at 2.65, 1 at 2.77"}, "Bader charge": 1.5, "Bader volume": 9.0}, {"element": "Al", "off the straight line": 0.0, "neighbours": {"Pd": "3 at 2.48", "Al": "3 at 2.65, 1 at 2.77"}, "Bader charge": 1.5, "Bader volume": 9.0}], "structure": {"elements, in order": "Al82Pd54", "positions": [[0.0, 0.0, -0.0137], [0.0, 2.6119, 3.301], [2.1025, 1.2139, 1.8183], [0.0, -0.0001, 6.5494], [0.0, 2.4278, 8.5059], [2.262, 1.3059, 7.0232], [0.0, 0.0, 10.3379], [0.0, 2.4342, 13.6533], [2.108, 1.2171, 12.1576], [-2.1088, 3.6551, -0.0072], [-2.113, 6.0857, 3.3328], [0.0, 4.9207, 1.8033], [-2.1095, 3.6537, 5.1621], [-2.1078, 6.0887, 8.4966], [0.0, 4.8595, 6.9924], [-2.111, 3.6538, 10.3314], [-2.1104, 6.0873, 13.6513], [0.0, 4.8708, 12.1438], [-4.2159, 7.3047, -0.0072], [-4.0648, 9.6524, 3.301], [-2.0654, 8.4981, 1.8033], [-4.2174, 7.3046, 5.1621], [-4.2243, 9.7445, 8.5059], [-2.1184, 8.5286, 6.9924], [-4.2181, 7.3034, 10.3313], [-4.2188, 9.7414, 13.6533], [-2.1086, 8.5231, 12.1438], [4.2197, -0.0013, -0.0072], [4.2085, 2.4297, 3.3317], [6.3268, 1.2188, 1.8275], [4.219, 0.0, 5.1621], [4.2614, 2.4604, 8.5208], [6.3269, 1.213, 6.9914], [4.2198, 0.0013, 10.3314], [4.2182, 2.4354, 13.6671], [6.3268, 1.2161, 12.1596], [2.1088, 3.6551, -0.0072], [2.1129, 6.0857, 3.3328], [4.219, 4.8698, 1.8275], [2.1095, 3.6537, 5.1621], [2.1079, 6.0887, 8.4966], [4.2139, 4.8727, 6.9914], [2.111, 3.6538, 10.3313], [2.1103, 6.0873, 13.6513], [4.2165, 4.8713, 12.1596], [0.0, 7.3057, -0.0413], [0.0, 9.7454, 3.3328], [2.0654, 8.4981, 1.8033], [0.0, 7.3056, 5.2104], [0.0, 9.7396, 8.4966], [2.1184, 8.5286, 6.9924], [0.0, 7.3057, 10.3215], [0.0, 9.7425, 13.6513], [2.1086, 8.5231, 12.1438], [8.4339, -0.0012, -0.0072], [8.4452, 2.4298, 3.3317], [10.5511, 1.2139, 1.8183], [8.4347, 0.0, 5.162], [8.3923, 2.4603, 8.5208], [10.3917, 1.306, 7.0231], [8.4339, 0.0013, 10.3313], [8.4354, 2.4354, 13.6671], [10.5456, 1.2172, 12.1576], [6.3268, 3.6528, 0.0026], [6.3268, 6.0988, 3.3317], [8.4347, 4.8698, 1.8275], [6.3268, 3.6527, 5.1138], [6.3268, 6.0377, 8.5208], [8.4398, 4.8727, 6.9914], [6.3268, 3.6529, 10.3654], [6.3268, 6.0877, 13.6671], [8.4372, 4.8713, 12.1596], [4.2158, 7.3047, -0.0072], [4.0648, 9.6524, 3.301], [6.3268, 8.5306, 1.8183], [4.2173, 7.3046, 5.1621], [4.2243, 9.7445, 8.5059], [6.3269, 8.3464, 7.0231], [4.2181, 7.3034, 10.3314], [4.2188, 9.7414, 13.6533], [6.3268, 8.5243, 12.1576], [0.0, -0.0001, 3.7748], [0.0, 2.4505, 0.799], [2.0884, 1.2057, 4.3499], [-0.0001, 2.4115, 5.9744], [2.1222, 1.2253, 9.5252], [0.0, 2.4331, 11.1331], [2.107, 1.2165, 14.6778], [-2.1067, 6.0893, 0.8063], [0.0, 4.8937, 4.358], [-2.112, 6.0862, 5.9773], [0.0, 4.8672, 9.507], [-2.109, 6.088, 11.1306], [0.0, 4.8747, 14.6596], [-4.2047, 9.7332, 0.799], [-2.0887, 8.5115, 4.358], [-4.2384, 9.7526, 5.9744], [-2.1118, 8.5249, 9.507], [-4.2198, 9.742, 11.1331], [-2.1053, 8.5211, 14.6596], [4.215, 2.4336, 0.8172], [6.3268, 1.2141, 4.3468], [4.2381, 2.4469, 5.9662], [6.3269, 1.2202, 9.5179], [4.2215, 2.4374, 11.1513], [6.3268, 1.2176, 14.6804], [2.1067, 6.0893, 0.8063], [4.2149, 4.8721, 4.3468], [2.1119, 6.0862, 5.9773], [4.2201, 4.8692, 9.5179], [2.109, 6.0881, 11.1306], [4.2178, 4.8705, 14.6804], [0.0, 9.7383, 0.8063], [2.0887, 8.5115, 4.358], [0.0, 9.7443, 5.9773], [2.1118, 8.5249, 9.507], [0.0, 9.7409, 11.1305], [2.1053, 8.5212, 14.6596], [8.4386, 2.4336, 0.8172], [10.5652, 1.2058, 4.3498], [8.4156, 2.4469, 5.9662], [10.5316, 1.2253, 9.5252], [8.4321, 2.4374, 11.1513], [10.5466, 1.2166, 14.6778], [6.3268, 6.0913, 0.8172], [8.4388, 4.8721, 4.3468], [6.3268, 6.0646, 5.9662], [8.4336, 4.8691, 9.5179], [6.3268, 6.0838, 11.1513], [8.4358, 4.8705, 14.6804], [4.2047, 9.7332, 0.799], [6.3269, 8.5469, 4.3498], [4.2384, 9.7526, 5.9744], [6.3269, 8.508, 9.5252], [4.2198, 9.742, 11.133], [6.3268, 8.5255, 14.6778]]}}}}, "for reference, copper's vacancy, calculated alike": {"migration barrier, eV": {"r²SCAN": 0.81, "PBEsol": 0.82, "RPBE": 0.69}, "activation energy, with its formation, eV": {"r²SCAN": 1.96, "PBEsol": 2.07, "RPBE": 1.68}}, "run_times": ["r²SCAN relaxation of the crystal, and its stresses in each functional, in our DFT code (5 atoms): 66 s on 16 vCPUs (AMD EPYC).", "r²SCAN relaxation in our DFT code (135 atoms): 10 s on one H200.", "r²SCAN single point, with a search for lower electronic states, in our DFT code (135 atoms): 18 s on one H200.", "PBEsol single point, with a search for lower electronic states, in our DFT code (135 atoms): 13 s on one H200.", "RPBE single point, with a search for lower electronic states, in our DFT code (135 atoms): 13 s on one H200.", "r²SCAN vibrations in our DFT code, 2 runs (135 atoms): 12 to 13 s each on one H200.", "search for forms and paths on a learned potential (136 atoms): 203 s on 16 vCPUs (AMD EPYC).", "r²SCAN single points on proposed structures in our DFT code (136 atoms): 309 s on 16 vCPUs (Intel Xeon).", "r²SCAN relaxation in our DFT code (136 atoms): 261 s on 16 vCPUs (Intel Xeon).", "r²SCAN climbing-image elastic band in our DFT code, 2 runs (136 atoms): 1,081 to 1,599 s each on 16 vCPUs (Intel Xeon).", "r²SCAN single point, with a search for lower electronic states, in our DFT code (136 atoms): 594 s on 16 vCPUs (Intel Xeon).", "PBEsol single point, with a search for lower electronic states, in our DFT code (136 atoms): 451 s on 16 vCPUs (Intel Xeon).", "RPBE single point, with a search for lower electronic states, in our DFT code (136 atoms): 152 s on 16 vCPUs (AMD EPYC).", "r²SCAN vibrations, for some of the atoms, in our DFT code, 2 runs (136 atoms): 2,058 to 6,212 s each on 16 vCPUs (AMD EPYC, Intel Xeon).", "r²SCAN single point, with a search for lower electronic states, in our DFT code, 2 runs (136 atoms): 20 to 22 s each on one H100.", "PBEsol single point, with a search for lower electronic states, in our DFT code, 2 runs (136 atoms): 15 to 16 s each on one H100.", "RPBE single point, with a search for lower electronic states, in our DFT code, 2 runs (136 atoms): 15 to 17 s each on one H100.", "r²SCAN vibrations, for some of the atoms, in our DFT code, 8 runs (136 atoms): 78 to 124 s each on one H100."]}